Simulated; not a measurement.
{"formula": "LaGeF7", "space_group": "P2_1/c", "property": "Bader charges", "method": {"name": "r²SCAN, with Bader's analysis of the density", "program": "our DFT code", "known_error": "In our tests on over 100 crystals, our DFT code's and VASP's mean charges of an element differed by 0.01 e in the median, and by about 0.3 e at most, in perchlorates, where our DFT code's match a calculation with all the electrons."}, "notes": ["A Bader charge is not an oxidation state: in a salt it's usually smaller, and in an alloy it also counts how the atoms share the space.", "Our own script averages the atoms' charges, and gives any maximum of the density on a bond between two like atoms of a non-metal or metalloid to those atoms.", "The remaining notes are on the crystal's structure and ground state.", "The gap of a halide in r²SCAN is typically 25 to 35% too narrow, by our tests."], "values": {"mean_charges_e": {"La": 2.45, "Ge": 2.83, "F": -0.75}, "mean_basin_volumes_Å3": {"La": 17.8, "Ge": 5.4, "F": 14.9}}, "structure": {"cell": {"a": 9.117, "b": 5.436, "c": 12.211, "beta": 118.99}, "sites": [["La", "4e", 0.1902, 0.2388, 0.2618], ["Ge", "4e", 0.2772, 0.7438, 0.042], ["F", "4e", 0.0409, 0.63, 0.7234], ["F", "4e", 0.0519, 0.736, 0.9538], ["F", "4e", 0.2676, 0.5588, 0.1612], ["F", "4e", 0.2709, 0.0153, 0.1236], ["F", "4e", 0.2862, 0.0318, 0.4632], ["F", "4e", 0.289, 0.5699, 0.4249], ["F", "4e", 0.498, 0.2389, 0.3676]], "relaxed_in": "r²SCAN", "starting_structure": "a guess, made by putting other elements into another crystal's structure, and relaxing or resizing it with learned potentials"}, "ground_state": {"method": "r²SCAN", "program": "our DFT code", "energy_above_hull_meV_per_atom": 0, "magnetic_order": "none"}, "notes_on_the_results": {"notes": ["The basins leave out 4% of the cell, where the density is under 0.001 electrons per bohr³."]}, "run_times": {"this_property": ["Our DFT code, r²SCAN single point with Bader charges (36 atoms, 72 k-points): 23 s on 16 vCPUs (AMD EPYC)."]}}